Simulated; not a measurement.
{"subject": "Diffusion of S along the Σ11 (113)[1-10] symmetric tilt boundary of Ag (fcc)", "series": ["Solutes and the host's own atoms diffusing along the Σ11 (113)[1-10] symmetric tilt boundary of Ag (fcc), in which the moving element changes", "Diffusion of S along grain boundaries of Ag (fcc), in which the boundary changes", "Diffusion of S along the Σ11 (113)[1-10] symmetric tilt boundary of metals, in which the host changes"], "method": "Plane-wave PAW r²SCAN, at a cutoff of 420 eV, with no spin–orbit coupling, zero-point energy, tunnelling or entropy. The periodic cell has 110 sites and one defect, 8.7 Å from its images. Its size is fixed, as are the atoms at its second boundary, 13.8 Å away. The perfect crystal's cell has 108 sites, and meshes that are about as dense. A learned potential proposed the defect's forms and the hops between them, some of several atoms at once, within about 4.5 Å of the boundary. An optimiser of ours then relaxed on r²SCAN's forces the forms that might be lowest, and the forms and saddles of the lowest routes, aiming at 0.03 eV/Å, on 6 k-points and with a Gaussian smearing of 0.25 eV. Those runs had no spin. Hops in which atoms pass from site to site in a ring round the cell were left out. Each relaxed hop was traced from end to end, in steps that move no atom by more than about 1 Å, so a short one may have no points but its ends and its top. No frequencies were calculated. Each energy is a single point on 30 k-points, with a search for lower electronic states, extrapolated from a smearing of 0.15 eV. There the program solves a few k-points and interpolates to the rest, and the search's trials take a coarser mesh. The other methods are such single points on r²SCAN's deciding structures, on 30 k-points, scaled to their own volume of Ag: PBEsol (330 eV, lengths × 0.9869) and RPBE (330 eV, lengths × 1.0255). Lengths, charges and moments are r²SCAN's. A route is a chain of hops that carries S on without end, at least partly along the named direction, and its migration barrier is its highest point over that defect's lowest form. A guest and its vacancy or extra atom travel together, within about half the cell's width, so routes on which they part are left out. Each activation energy counts from the lowest state in its own cell, so where the boundary binds the mover it can have a higher one than the crystal and still carry more. An activation energy adds the cost of forming that defect from the lowest state of S in the same cell, with the host's atoms taken from or given to the perfect crystal.", "known_errors": "In random cases without a gap, a second search, twice as hard and on another potential, changed the easiest direction's value by 0.03 eV on average (2% of the mean value), and by over 0.1 eV in 4 of 32, and the other direction's by 0.02 eV on average (1% of the mean value), and by over 0.1 eV in 3 of 32. In tests, mostly of metals' grain boundaries, a new search in a cell of about twice the area changed the easiest direction's value by 0.15 eV on average (8% of the mean value), and by over 0.1 eV in 7 of 12, and the other direction's by 0.13 eV on average (6% of the mean value), and by over 0.1 eV in 3 of 11. One ordered boundary or interface at 0 K isn't a real one, which is more disordered and has many routes.", "lab_check": "This sort missed its lab check, of activation energies in metals. Differences between guests in one metal were off by 0.41 eV, or 148% of their measured size. Differences between metals' self-diffusion were off by 0.50 eV, or 54% of their measured size. Most guests' measurements are of the triple product, which includes segregation, and were compared with the route's top over the guest in the perfect crystal. The median of three of our higher-energy boundaries stood for a polycrystal. Each was taken in its easiest direction, though a real polycrystal needs the harder ones too.", "clean_boundary": {"method": "r²SCAN", "crystal": "fcc", "sigma": 11, "disorientation_deg": 50.48, "energy_J_m2": 0.181, "excess_volume_A": 0.16, "work_of_separation_J_m2": 1.95, "roomiest_hole_radius_A": 2.21, "roomiest_hole_radius_in_the_bulk_A": 2.05, "repeat_in_coincidence_cells": 1, "found_by": "A search of 4,305 trials on interatomic potentials, ranked by the learned PET-MAD, varied the grains' slide, the boundary's number of atoms and its repeat, at the crystal's composition. r²SCAN relaxed the lowest candidates, and this is the lowest of those that ended soundly, or the simplest that ties with it."}, "in_the_perfect_crystal": [{"defect": "S on a site", "searched": {"PET-MAD": {"starts": 5, "forms": 1}, "r²SCAN": {"forms": 1}}, "forms": [{"form": "A", "S": {"neighbours_A": {"Ag": [2.91, 2.91, 2.91, 2.91, 2.92, 2.92, 2.92, 2.92, 2.92, 2.92, 2.92, 2.92]}, "next_atom_beyond_those_A": 4.11, "Voronoi_volume_A3": 17.6, "from_the_nearest_Ag_site_A": 0.01, "Bader_charge_e": -0.69}, "over_the_lowest_form_eV": {"r²SCAN": 0.0}}], "lowest_form_over_the_lowest_state_of_S_here_eV": {"r²SCAN": 0.0, "PBEsol": 0.0, "RPBE": 0.0}}, {"defect": "S in place of Ag, with one Ag vacancy", "searched": {"PET-MAD": {"starts": 20, "forms": 5, "paths": 9}, "r²SCAN": {"forms": 1, "paths": 2}}, "forms": [{"form": "A", "S": {"neighbours_A": {"Ag": [2.71, 2.72, 2.73, 2.73, 2.92, 2.93, 3.08, 3.1, 3.1, 3.1, 3.21]}, "next_atom_beyond_those_A": 3.87, "Voronoi_volume_A3": 19.2, "from_the_nearest_Ag_site_A": 0.34, "Bader_charge_e": -0.69}, "emptiest_Ag_site_before_it_was_emptied": {"neighbours_A": {"Ag": [2.9, 2.9, 2.9, 2.9, 2.9, 2.9, 2.9, 2.9, 2.9, 2.9, 2.9, 2.9]}, "next_atom_beyond_those_A": 4.11, "Voronoi_volume_A3": 17.3}, "nearest_atom_to_that_site_now_A": 2.56, "S_to_that_A": 2.56, "over_the_lowest_form_eV": {"r²SCAN": 0.0}}], "lowest_form_over_the_lowest_state_of_S_here_eV": {"r²SCAN": 0.61, "PBEsol": 0.77, "RPBE": 0.46}, "main_hops": [{"hop": 1, "between_forms": ["A", "A"], "atoms_that_move_A": [["S", 2.22]], "S_at_the_top": {"neighbours_A": {"Ag": [2.56, 2.56, 2.57, 2.57]}, "next_atom_beyond_those_A": 3.2, "Voronoi_volume_A3": 21.3, "Bader_charge_e": -0.69}, "top_over_its_two_ends_eV": {"r²SCAN": [0.16, 0.16]}, "top_over_the_lowest_form_eV": {"r²SCAN": 0.16}}, {"hop": 2, "between_forms": ["A", "A"], "atoms_that_move_A": [["Ag", 2.81]], "Ag_at_the_top": {"neighbours_A": {"S": [2.54], "Ag": [2.7, 2.7, 2.7, 3.12, 3.12, 3.18, 3.18]}, "next_atom_beyond_those_A": 3.73, "Voronoi_volume_A3": 21.7, "Bader_charge_e": 0.13}, "top_over_its_two_ends_eV": {"r²SCAN": [0.53, 0.53]}, "top_over_the_lowest_form_eV": {"r²SCAN": 0.53}}], "lowest_route_in_any_direction": {"hops_in_a_repeat": 4, "repeat_A": 2.9, "highest_hop": 2, "migration_barrier_eV": {"r²SCAN": 0.53, "PBEsol": 0.61, "RPBE": 0.44}}}, {"defect": "S as an interstitial, or on a site beside an interstitial Ag atom", "searched": {"PET-MAD": {"starts": 44, "forms": 3, "paths": 25}, "r²SCAN": {"forms": 2, "paths": 2, "further_tops_looked_at": 2}}, "forms": [{"form": "A", "S": {"neighbours_A": {"Ag": [2.42, 2.42, 2.42, 2.42, 2.42, 2.43]}, "next_atom_beyond_those_A": 3.58, "Voronoi_volume_A3": 14.0, "from_the_nearest_Ag_site_A": 2.05, "Bader_charge_e": -0.67}, "over_the_lowest_form_eV": {"r²SCAN": 0.0}}, {"form": "B", "S": {"neighbours_A": {"Ag": [2.32, 2.32, 2.32, 2.34]}, "next_atom_beyond_those_A": 3.36, "Voronoi_volume_A3": 16.2, "from_the_nearest_Ag_site_A": 1.74, "Bader_charge_e": -0.59}, "over_the_lowest_form_eV": {"r²SCAN": 0.47}}], "lowest_form_over_the_lowest_state_of_S_here_eV": {"r²SCAN": 1.46, "PBEsol": 1.69, "RPBE": 1.12}, "main_hops": [{"hop": 1, "between_forms": ["A", "B"], "atoms_that_move_A": [["S", 1.78]], "S_at_the_top": {"neighbours_A": {"Ag": [2.31, 2.31, 2.32, 2.37]}, "next_atom_beyond_those_A": 3.26, "Voronoi_volume_A3": 16.1, "Bader_charge_e": -0.59}, "top_over_its_two_ends_eV": {"r²SCAN": [0.47, 0.0]}, "top_over_the_lowest_form_eV": {"r²SCAN": 0.47}}], "lowest_route_in_any_direction": {"hops_in_a_repeat": 2, "repeat_A": 2.9, "highest_hop": 1, "migration_barrier_eV": {"r²SCAN": 0.47, "PBEsol": 0.5, "RPBE": 0.37}}}], "at_the_boundary": [{"defect": "S on a site", "searched": {"PET-MAD": {"starts": 20, "forms": 4}, "r²SCAN": {"forms": 3}}, "forms": [{"form": "A", "S": {"height_A": 1.44, "neighbours_A": {"Ag": [2.69, 2.77, 2.77, 2.85, 2.85, 2.9, 2.91, 2.93, 2.93, 3.17, 3.17]}, "next_atom_beyond_those_A": 3.97, "Voronoi_volume_A3": 17.9, "from_the_nearest_Ag_site_A": 0.13, "Bader_charge_e": -0.7}, "over_the_lowest_form_eV": {"r²SCAN": 0.0}}], "lowest_form_over_the_lowest_state_of_S_here_eV": {"r²SCAN": 0.0, "PBEsol": 0.0, "RPBE": 0.0}}, {"defect": "S in place of Ag, with one Ag vacancy", "searched": {"PET-MAD": {"starts": 89, "forms": 65, "paths": 306}, "r²SCAN": {"forms": 9, "paths": 8, "further_tops_looked_at": 5}}, "forms": [{"form": "A", "S": {"height_A": 0.85, "neighbours_A": {"Ag": [2.59, 2.6, 2.6, 2.72, 2.9, 2.9, 2.91]}, "next_atom_beyond_those_A": 3.64, "Voronoi_volume_A3": 20.7, "from_the_nearest_Ag_site_A": 1.56, "Bader_charge_e": -0.7}, "emptiest_Ag_site_before_it_was_emptied": {"height_A": 1.37, "neighbours_A": {"Ag": [2.74, 2.86, 2.87, 2.87, 2.88, 2.88, 2.9, 2.9, 2.95, 2.97, 2.97]}, "next_atom_beyond_those_A": 3.99, "Voronoi_volume_A3": 17.8}, "nearest_atom_to_that_site_now_A": 1.57, "S_to_that_A": 1.57, "over_the_lowest_form_eV": {"r²SCAN": 0.0}}, {"form": "B", "S": {"height_A": 1.49, "neighbours_A": {"Ag": [2.69, 2.69, 2.7, 2.81, 2.85, 2.9, 2.98, 2.99, 3.09, 3.25]}, "next_atom_beyond_those_A": 3.89, "Voronoi_volume_A3": 19.3, "from_the_nearest_Ag_site_A": 0.17, "Bader_charge_e": -0.7}, "emptiest_Ag_site_before_it_was_emptied": {"height_A": 1.37, "neighbours_A": {"Ag": [2.74, 2.86, 2.87, 2.87, 2.88, 2.88, 2.9, 2.9, 2.95, 2.97, 2.97]}, "next_atom_beyond_those_A": 3.99, "Voronoi_volume_A3": 17.8}, "nearest_atom_to_that_site_now_A": 2.57, "S_to_that_A": 2.8, "over_the_lowest_form_eV": {"r²SCAN": 0.06}}, {"form": "C", "S": {"height_A": 1.23, "neighbours_A": {"Ag": [2.58, 2.65, 2.75, 2.82, 2.85, 2.93, 2.95, 3.08, 3.17, 3.23, 3.25]}, "next_atom_beyond_those_A": 3.87, "Voronoi_volume_A3": 18.1, "from_the_nearest_Ag_site_A": 0.4, "Bader_charge_e": -0.69}, "emptiest_Ag_site_before_it_was_emptied": {"height_A": 1.37, "neighbours_A": {"Ag": [2.74, 2.86, 2.87, 2.87, 2.88, 2.88, 2.9, 2.9, 2.95, 2.97, 2.97]}, "next_atom_beyond_those_A": 3.99, "Voronoi_volume_A3": 17.8}, "nearest_atom_to_that_site_now_A": 2.51, "S_to_that_A": 3.62, "over_the_lowest_form_eV": {"r²SCAN": 0.22}}, {"form": "D", "S": {"height_A": 1.27, "neighbours_A": {"Ag": [2.81, 2.88, 2.88, 2.89, 2.9, 2.92, 2.92, 2.98, 2.98, 2.98]}, "next_atom_beyond_those_A": 3.92, "Voronoi_volume_A3": 20.6, "from_the_nearest_Ag_site_A": 0.16, "Bader_charge_e": -0.7}, "emptiest_Ag_site_before_it_was_emptied": {"height_A": 1.37, "neighbours_A": {"Ag": [2.74, 2.86, 2.87, 2.87, 2.88, 2.88, 2.9, 2.9, 2.95, 2.97, 2.97]}, "next_atom_beyond_those_A": 3.99, "Voronoi_volume_A3": 17.8}, "nearest_atom_to_that_site_now_A": 2.64, "S_to_that_A": 2.64, "over_the_lowest_form_eV": {"r²SCAN": 0.23}}, {"form": "E", "S": {"height_A": 0.24, "neighbours_A": {"Ag": [2.68, 2.7, 2.7, 2.91, 2.91, 3.07, 3.07, 3.12, 3.13, 3.28, 3.29]}, "next_atom_beyond_those_A": 3.93, "Voronoi_volume_A3": 19.8, "from_the_nearest_Ag_site_A": 0.36, "Bader_charge_e": -0.7}, "emptiest_Ag_site_before_it_was_emptied": {"height_A": 1.37, "neighbours_A": {"Ag": [2.74, 2.86, 2.87, 2.87, 2.88, 2.88, 2.9, 2.9, 2.95, 2.97, 2.97]}, "next_atom_beyond_those_A": 3.99, "Voronoi_volume_A3": 17.8}, "nearest_atom_to_that_site_now_A": 2.48, "S_to_that_A": 2.6, "over_the_lowest_form_eV": {"r²SCAN": 0.24}}, {"form": "F", "S": {"height_A": 1.46, "neighbours_A": {"Ag": [2.66, 2.67, 2.68, 2.83, 2.84, 2.92, 2.93, 2.99, 3.27, 3.27]}, "next_atom_beyond_those_A": 3.89, "Voronoi_volume_A3": 19.4, "from_the_nearest_Ag_site_A": 0.22, "Bader_charge_e": -0.69}, "emptiest_Ag_site_before_it_was_emptied": {"height_A": 0.0, "neighbours_A": {"Ag": [2.9, 2.9, 2.94, 2.94, 2.94, 2.94, 2.95, 2.95, 2.97, 2.97, 2.97, 2.97]}, "next_atom_beyond_those_A": 4.14, "Voronoi_volume_A3": 18.3}, "nearest_atom_to_that_site_now_A": 2.82, "S_to_that_A": 2.82, "over_the_lowest_form_eV": {"r²SCAN": 0.31}}, {"form": "G", "S": {"height_A": 0.37, "neighbours_A": {"Ag": [2.7, 2.7, 2.73, 2.75, 3.0, 3.07, 3.08, 3.15, 3.19, 3.3, 3.33]}, "next_atom_beyond_those_A": 3.91, "Voronoi_volume_A3": 20.2, "from_the_nearest_Ag_site_A": 0.41, "Bader_charge_e": -0.7}, "emptiest_Ag_site_before_it_was_emptied": {"height_A": 2.52, "neighbours_A": {"Ag": [2.86, 2.87, 2.87, 2.9, 2.9, 2.92, 2.92, 2.92, 2.92, 2.93, 2.94, 2.94]}, "next_atom_beyond_those_A": 4.07, "Voronoi_volume_A3": 17.4}, "nearest_atom_to_that_site_now_A": 2.53, "S_to_that_A": 2.53, "over_the_lowest_form_eV": {"r²SCAN": 0.33}}], "lowest_form_over_the_lowest_state_of_S_here_eV": {"r²SCAN": 0.48, "PBEsol": 0.62, "RPBE": 0.32}, "main_hops": [{"hop": 1, "between_forms": ["C", "A"], "atoms_that_move_A": [["Ag", 2.35], ["S", 1.17]], "S_at_the_top": {"height_A": 1.09, "neighbours_A": {"Ag": [2.53, 2.59, 2.64, 2.66, 2.74, 2.95, 3.14]}, "next_atom_beyond_those_A": 3.49, "Voronoi_volume_A3": 18.8, "Bader_charge_e": -0.69}, "top_over_its_two_ends_eV": {"r²SCAN": [0.07, 0.28]}, "top_over_the_lowest_form_eV": {"r²SCAN": 0.28}}, {"hop": 2, "between_forms": ["E", "F"], "atoms_that_move_A": [["S", 2.47]], "S_at_the_top": {"height_A": 0.88, "neighbours_A": {"Ag": [2.5, 2.5, 2.65, 2.72, 3.04]}, "next_atom_beyond_those_A": 3.41, "Voronoi_volume_A3": 22.1, "Bader_charge_e": -0.68}, "top_over_its_two_ends_eV": {"r²SCAN": [0.23, 0.16]}, "top_over_the_lowest_form_eV": {"r²SCAN": 0.47}}, {"hop": 3, "between_forms": ["C", "D"], "atoms_that_move_A": [["Ag", 2.92]], "Ag_at_the_top": {"height_A": 1.14, "neighbours_A": {"Ag": [2.73, 2.74, 2.75, 2.78, 3.04, 3.06, 3.21, 3.32], "S": [2.77]}, "next_atom_beyond_those_A": 3.66, "Voronoi_volume_A3": 21.0, "Bader_charge_e": 0.09}, "top_over_its_two_ends_eV": {"r²SCAN": [0.3, 0.29]}, "top_over_the_lowest_form_eV": {"r²SCAN": 0.52}}, {"hop": 4, "between_forms": ["F", "D"], "atoms_that_move_A": [["Ag", 2.84]], "Ag_at_the_top": {"height_A": 0.58, "neighbours_A": {"S": [2.49], "Ag": [2.76, 2.76]}, "next_atom_beyond_those_A": 3.1, "Voronoi_volume_A3": 23.2, "Bader_charge_e": 0.17}, "top_over_its_two_ends_eV": {"r²SCAN": [0.34, 0.41]}, "top_over_the_lowest_form_eV": {"r²SCAN": 0.64}}, {"hop": 5, "between_forms": ["one that isn't listed", "D"], "atoms_that_move_A": [["Ag", 2.89]], "Ag_at_the_top": {"height_A": 0.68, "neighbours_A": {"S": [2.54], "Ag": [2.7, 2.71, 2.81, 3.0, 3.11, 3.12]}, "next_atom_beyond_those_A": 3.62, "Voronoi_volume_A3": 22.5, "Bader_charge_e": 0.14}, "top_over_the_lowest_form_eV": {"r²SCAN": 0.7}}, {"hop": 6, "between_forms": ["E", "G"], "atoms_that_move_A": [["Ag", 2.75]], "Ag_at_the_top": {"height_A": 1.79, "neighbours_A": {"S": [2.55], "Ag": [2.71, 2.71, 2.73]}, "next_atom_beyond_those_A": 3.07, "Voronoi_volume_A3": 22.0, "Bader_charge_e": 0.13}, "top_over_its_two_ends_eV": {"r²SCAN": [0.48, 0.39]}, "top_over_the_lowest_form_eV": {"r²SCAN": 0.72}}], "lowest_route_along_[1-10]": {"hops_in_a_repeat": 4, "repeat_A": {"[1-10]": 2.9, "[33-2]": 0.0}, "highest_hop": 3, "migration_barrier_eV": {"r²SCAN": 0.52, "PBEsol": 0.54, "RPBE": 0.49}}, "lowest_route_along_[33-2]": {"hops_in_a_repeat": 6, "repeat_A": {"[1-10]": 1.45, "[33-2]": 4.81}, "highest_hop": 6, "migration_barrier_eV": {"r²SCAN": 0.72, "PBEsol": 0.79, "RPBE": 0.64}}}, {"defect": "S as an interstitial, or on a site beside an interstitial Ag atom", "searched": {"PET-MAD": {"starts": 112, "forms": 11, "paths": 138}, "r²SCAN": {"forms": 3, "paths": 4, "further_tops_looked_at": 11}}, "forms": [{"form": "A", "S": {"height_A": 0.02, "neighbours_A": {"Ag": [2.48, 2.48, 2.48, 2.49, 2.49, 2.49]}, "next_atom_beyond_those_A": 2.86, "Voronoi_volume_A3": 13.9, "from_the_nearest_Ag_site_A": 2.15, "Bader_charge_e": -0.7}, "over_the_lowest_form_eV": {"r²SCAN": 0.0}}, {"form": "B", "S": {"height_A": 0.01, "neighbours_A": {"Ag": [2.39, 2.42, 2.43, 2.5, 2.5]}, "next_atom_beyond_those_A": 3.07, "Voronoi_volume_A3": 16.2, "from_the_nearest_Ag_site_A": 1.33, "Bader_charge_e": -0.66}, "host_atoms_well_off_their_sites": 1, "over_the_lowest_form_eV": {"r²SCAN": 0.52}}, {"form": "C", "S": {"height_A": 1.52, "neighbours_A": {"Ag": [2.39, 2.45, 2.47, 2.5, 2.58]}, "next_atom_beyond_those_A": 2.94, "Voronoi_volume_A3": 15.7, "from_the_nearest_Ag_site_A": 1.13, "Bader_charge_e": -0.67}, "Ag_atom_farthest_off_a_site": {"height_A": 0.75, "neighbours_A": {"S": [2.39], "Ag": [2.6, 2.66, 2.69, 2.69, 2.8, 2.86, 2.98]}, "next_atom_beyond_those_A": 3.22, "Voronoi_volume_A3": 16.3, "from_the_nearest_Ag_site_A": 1.32}, "S_to_that_A": 2.39, "host_atoms_well_off_their_sites": 1, "over_the_lowest_form_eV": {"r²SCAN": 0.52}}], "lowest_form_over_the_lowest_state_of_S_here_eV": {"r²SCAN": 0.54, "PBEsol": 0.61, "RPBE": 0.37}, "main_hops": [{"hop": 1, "between_forms": ["B", "B"], "atoms_that_move_A": [["S", 2.62], ["Ag", 1.17], ["Ag", 1.17]], "S_at_the_top": {"height_A": 0.02, "neighbours_A": {"Ag": [2.36, 2.36, 2.46, 2.47, 2.72, 2.76]}, "next_atom_beyond_those_A": 3.72, "Voronoi_volume_A3": 16.6, "Bader_charge_e": -0.65}, "top_over_its_two_ends_eV": {"r²SCAN": [0.21, 0.21]}, "top_over_the_lowest_form_eV": {"r²SCAN": 0.73}}, {"hop": 2, "between_forms": ["C", "A"], "atoms_that_move_A": [["S", 3.42], ["Ag", 1.33]], "S_at_the_top": {"height_A": 0.7, "neighbours_A": {"Ag": [2.34, 2.34, 2.38, 2.6, 2.79, 2.92]}, "next_atom_beyond_those_A": 3.26, "Voronoi_volume_A3": 16.3, "Bader_charge_e": -0.64}, "top_over_its_two_ends_eV": {"r²SCAN": [0.38, 0.9]}, "top_over_the_lowest_form_eV": {"r²SCAN": 0.9}}], "lowest_route_along_[1-10]": {"hops_in_a_repeat": 3, "repeat_A": {"[1-10]": 2.9, "[33-2]": 0.0}, "highest_hop": 1, "migration_barrier_eV": {"r²SCAN": 0.73, "PBEsol": 0.89, "RPBE": 0.61}}, "lowest_route_along_[33-2]": {"hops_in_a_repeat": 2, "repeat_A": {"[1-10]": 1.45, "[33-2]": 4.81}, "highest_hop": 2, "migration_barrier_eV": {"r²SCAN": 0.9, "PBEsol": 1.06, "RPBE": 0.75}}}], "result": {"in the perfect crystal": {"carried_in_r²SCAN_by": "S in place of Ag, with one Ag vacancy", "activation_energy_eV": {"r²SCAN": 1.14, "PBEsol": 1.38, "RPBE": 0.9}}, "along [1-10]": {"carried_in_r²SCAN_by": "S in place of Ag, with one Ag vacancy", "activation_energy_eV": {"r²SCAN": 1.0, "PBEsol": 1.16, "RPBE": 0.8}}, "along [33-2]": {"carried_in_r²SCAN_by": "S in place of Ag, with one Ag vacancy", "activation_energy_eV": {"r²SCAN": 1.2, "PBEsol": 1.41, "RPBE": 0.95}}, "segregation_energy_eV_negative_if_bound": {"r²SCAN": -0.09, "PBEsol": -0.14, "RPBE": -0.08}, "easiest_top_over_the_lowest_state_in_the_perfect_crystal_eV": {"r²SCAN": 0.9, "PBEsol": 1.02, "RPBE": 0.72}, "easiest_direction_less_the_perfect_crystal_eV": {"r²SCAN": -0.15, "PBEsol": -0.23, "RPBE": -0.1}, "agreement": "The methods agree on the sign. In r²SCAN, PBEsol and RPBE the activation energy is lower along the boundary. They span 0.13 eV, or 57% of the largest.", "with_the_segregation_energy_counted": {"about": "That difference plus the segregation energy is the change in the activation energy of the flux of S, while it's dilute and in equilibrium with the perfect crystal. A strongly bound one soon fills its sites, and then gains less.", "easiest_direction_less_the_perfect_crystal_eV": {"r²SCAN": -0.24, "PBEsol": -0.36, "RPBE": -0.18}, "agreement": "The methods agree on the sign. In r²SCAN, PBEsol and RPBE that flux has a lower activation energy along the boundary. They span 0.18 eV, or 50% of the largest."}, "log10_rates": {"about": "The common logarithm of (kT/h) exp(−E/kT), per second, with that activation energy as E. The prefactor is assumed, and entropies and correlation are left out, so it may be off by a few powers of ten.", "at_100_C": {"easiest direction": {"r²SCAN": -0.6, "PBEsol": -2.8, "RPBE": 2.1, "spread": 4.9}, "perfect crystal": {"r²SCAN": -2.5, "PBEsol": -5.7, "RPBE": 0.7, "spread": 6.4}}, "at_400_C": {"easiest direction": {"r²SCAN": 5.7, "PBEsol": 4.5, "RPBE": 7.2, "spread": 2.7}, "perfect crystal": {"r²SCAN": 4.6, "PBEsol": 2.8, "RPBE": 6.4, "spread": 3.6}}}}, "structures": {"of": "S in place of Ag, with one Ag vacancy, at the boundary, relaxed in r²SCAN", "cell_A": [[7.2568, 4.8136, 0.0], [-7.2568, 4.8136, 0.0], [0.0, 0.0, 27.5464]], "boundary_at_z_A": 13.77, "symbols": "Ag Ag Ag Ag Ag Ag Ag Ag Ag Ag Ag Ag Ag Ag Ag Ag Ag Ag Ag Ag Ag Ag Ag Ag Ag Ag Ag Ag Ag Ag Ag Ag Ag Ag Ag Ag Ag Ag Ag Ag Ag Ag Ag Ag Ag Ag Ag Ag Ag Ag Ag Ag Ag Ag Ag Ag Ag Ag Ag Ag Ag Ag Ag Ag Ag Ag Ag Ag Ag Ag Ag Ag Ag Ag Ag Ag Ag Ag Ag Ag Ag Ag Ag Ag Ag Ag Ag Ag Ag Ag Ag Ag Ag Ag Ag Ag Ag Ag Ag Ag Ag Ag Ag Ag Ag Ag Ag Ag S", "lowest_form_A": [[-0.73, 7.23, 0.0], [-2.18, 5.03, 1.37], [-2.18, 5.03, 26.18], [2.18, 7.23, 0.0], [0.73, 5.03, 1.37], [0.73, 5.03, 26.18], [3.63, 2.42, 0.0], [2.18, 0.22, 1.37], [2.18, 0.22, 26.18], [5.08, 7.23, 0.0], [3.63, 5.03, 1.37], [3.63, 5.03, 26.18], [7.98, 7.23, 0.0], [6.53, 5.03, 1.37], [6.53, 5.03, 26.18], [-2.17, 7.65, 2.53], [-3.62, 5.47, 3.83], [-0.72, 8.09, 5.04], [-2.17, 5.91, 6.31], [-2.17, 8.53, 7.54], [-3.63, 6.34, 8.78], [-0.72, 8.96, 10.11], [-2.2, 6.79, 11.29], [-3.66, 7.11, 13.76], [-2.28, 9.38, 14.98], [-2.18, 6.78, 16.27], [-0.73, 8.97, 17.49], [-3.63, 6.33, 18.77], [-2.17, 8.52, 20.02], [-2.18, 5.9, 21.25], [-0.73, 8.08, 22.51], [-3.63, 5.46, 23.72], [-2.18, 7.65, 25.02], [0.72, 7.65, 2.53], [-0.72, 5.47, 3.83], [2.17, 8.09, 5.04], [0.72, 5.91, 6.31], [0.71, 8.53, 7.54], [-0.72, 6.36, 8.82], [2.15, 8.96, 9.99], [0.75, 6.79, 11.29], [-0.72, 7.09, 13.77], [0.82, 9.38, 14.99], [0.73, 6.78, 16.27], [2.15, 8.96, 17.54], [-0.73, 6.34, 18.76], [0.72, 8.52, 20.02], [0.73, 5.9, 21.25], [2.17, 8.08, 22.51], [-0.73, 5.46, 23.72], [0.72, 7.65, 25.02], [2.18, 2.84, 2.53], [0.73, 0.65, 3.82], [3.64, 3.27, 5.04], [2.18, 1.09, 6.28], [2.18, 3.71, 7.5], [0.72, 1.51, 8.76], [3.65, 4.15, 9.99], [2.18, 1.94, 11.25], [2.21, 4.55, 12.4], [0.74, 2.42, 13.75], [2.14, 4.54, 15.14], [2.17, 1.94, 16.28], [3.65, 4.14, 17.54], [0.72, 1.52, 18.78], [2.19, 3.71, 20.03], [2.17, 1.08, 21.25], [3.63, 3.26, 22.51], [0.72, 0.65, 23.72], [2.18, 2.83, 25.02], [3.63, 7.65, 2.53], [2.17, 5.47, 3.83], [5.08, 8.09, 5.03], [3.63, 5.9, 6.28], [3.63, 8.52, 7.5], [2.18, 6.34, 8.78], [5.07, 8.94, 9.96], [3.63, 6.75, 11.25], [3.6, 9.36, 12.4], [2.22, 7.11, 13.77], [3.66, 9.36, 15.14], [3.64, 6.75, 16.28], [5.08, 8.95, 17.6], [2.18, 6.33, 18.77], [3.62, 8.52, 20.03], [3.63, 5.89, 21.25], [5.08, 8.08, 22.52], [2.18, 5.46, 23.72], [3.63, 7.64, 25.02], [6.53, 7.65, 2.53], [5.08, 5.47, 3.82], [7.98, 8.09, 5.03], [6.53, 5.91, 6.28], [6.53, 8.54, 7.51], [5.09, 6.32, 8.76], [8.0, 8.94, 9.96], [6.54, 6.82, 11.21], [6.53, 9.4, 12.39], [5.08, 7.23, 13.75], [6.53, 9.39, 15.15], [6.53, 6.76, 16.28], [7.98, 8.95, 17.59], [5.08, 6.33, 18.78], [6.53, 8.52, 20.05], [6.53, 5.9, 21.26], [7.99, 8.08, 22.52], [5.08, 5.46, 23.72], [6.53, 7.65, 25.01], [-0.72, 9.68, 12.92]], "top_of_the_easiest_route_A": [[-0.73, 7.23, 0.0], [-2.18, 5.03, 1.37], [-2.18, 5.03, 26.18], [2.18, 7.23, 0.0], [0.73, 5.03, 1.37], [0.73, 5.03, 26.18], [3.63, 2.42, 0.0], [2.18, 0.22, 1.37], [2.18, 0.22, 26.18], [5.08, 7.23, 0.0], [3.63, 5.03, 1.37], [3.63, 5.03, 26.18], [7.98, 7.23, 0.0], [6.53, 5.03, 1.37], [6.53, 5.03, 26.18], [-2.17, 7.64, 2.53], [-3.62, 5.45, 3.83], [-0.71, 8.06, 5.04], [-2.16, 5.87, 6.3], [-2.15, 8.48, 7.53], [-3.61, 6.28, 8.78], [-0.69, 8.89, 10.02], [-2.15, 6.7, 11.24], [-3.64, 7.14, 13.8], [-0.5, 9.39, 14.92], [-2.19, 6.86, 16.24], [-0.77, 9.0, 17.62], [-3.66, 6.38, 18.76], [-2.21, 8.54, 20.06], [-2.2, 5.92, 21.25], [-0.74, 8.1, 22.53], [-3.64, 5.48, 23.73], [-2.18, 7.65, 25.03], [0.73, 7.64, 2.53], [-0.72, 5.45, 3.83], [2.19, 8.06, 5.03], [0.75, 5.87, 6.29], [0.75, 8.48, 7.52], [-0.69, 6.28, 8.77], [2.21, 8.89, 9.99], [0.78, 6.69, 11.25], [0.85, 9.31, 12.48], [-0.71, 6.93, 13.69], [0.68, 6.88, 16.23], [2.1, 9.0, 17.55], [-0.75, 6.38, 18.76], [0.7, 8.54, 20.06], [0.7, 5.92, 21.25], [2.16, 8.1, 22.53], [-0.74, 5.48, 23.72], [0.72, 7.65, 25.02], [2.19, 2.83, 2.53], [0.74, 0.63, 3.82], [3.65, 3.24, 5.03], [2.19, 1.05, 6.29], [2.2, 3.66, 7.5], [0.74, 1.45, 8.78], [3.67, 4.08, 9.98], [2.19, 1.88, 11.28], [2.23, 4.51, 12.43], [0.74, 2.31, 13.84], [2.13, 4.59, 15.17], [2.14, 1.95, 16.29], [3.63, 4.18, 17.54], [0.71, 1.56, 18.82], [2.16, 3.74, 20.05], [2.16, 1.12, 21.27], [3.62, 3.29, 22.53], [0.72, 0.66, 23.73], [2.17, 2.84, 25.02], [3.63, 7.64, 2.53], [2.19, 5.45, 3.82], [5.1, 8.06, 5.03], [3.65, 5.86, 6.28], [3.65, 8.48, 7.5], [2.22, 6.28, 8.77], [5.12, 8.88, 9.96], [3.68, 6.71, 11.28], [3.72, 9.32, 12.42], [2.19, 7.17, 13.8], [3.55, 9.39, 15.15], [3.6, 6.78, 16.3], [5.01, 9.01, 17.59], [2.15, 6.38, 18.77], [3.59, 8.56, 20.05], [3.6, 5.93, 21.27], [5.06, 8.1, 22.52], [2.16, 5.48, 23.73], [3.62, 7.65, 25.02], [6.54, 7.64, 2.53], [5.09, 5.44, 3.82], [8.0, 8.06, 5.02], [6.55, 5.86, 6.28], [6.56, 8.48, 7.5], [5.12, 6.28, 8.76], [8.03, 8.87, 9.96], [6.56, 6.66, 11.29], [6.6, 9.25, 12.39], [5.09, 7.1, 13.84], [6.46, 9.36, 15.15], [6.5, 6.85, 16.4], [7.97, 9.01, 17.6], [5.04, 6.36, 18.82], [6.5, 8.56, 20.04], [6.51, 5.92, 21.27], [7.96, 8.1, 22.52], [5.07, 5.48, 23.73], [6.52, 7.65, 25.02], [-2.2, 9.32, 12.74]]}, "run_times": ["search for forms and paths on the learned potential PET-MAD, 20 runs (107 to 111 atoms): 2 to 1,679 s each on 8 vCPUs (AMD EPYC, Intel Xeon).", "search for forms and paths on the learned potential PET-MAD, 2 runs (109 to 111 atoms): 1,620 to 1,646 s each on 16 vCPUs (AMD EPYC).", "force constants on the learned potential PET-MAD, from which DFT's optimiser starts, 13 runs (109 to 111 atoms): 29 to 176 s each on 8 vCPUs (AMD EPYC, Intel Xeon).", "r²SCAN relaxations of forms, paths and saddles in the DFT code, 16 runs (109 to 111 atoms): 10 to 111 s each on one H100.", "r²SCAN single point, with a search for lower electronic states, in the DFT code, 20 runs (109 to 111 atoms): 32 to 46 s each on one H100.", "PBEsol stresses of the perfect crystal, for its lattice, in the DFT code (1 atoms): 7 s on 16 vCPUs (AMD EPYC).", "PBEsol single point, with a search for lower electronic states, in the DFT code, 9 runs (109 to 111 atoms): 18 to 24 s each on one H100.", "RPBE stresses of the perfect crystal, for its lattice, in the DFT code (1 atoms): 5 s on 16 vCPUs (AMD EPYC).", "RPBE single point, with a search for lower electronic states, in the DFT code, 9 runs (109 to 111 atoms): 18 to 23 s each on one H100.", "r²SCAN relaxations of forms, paths and saddles in the DFT code, 9 runs (107 to 109 atoms): 193 to 3,220 s each on 8 vCPUs (AMD EPYC, Intel Xeon).", "r²SCAN single point, with a search for lower electronic states, in the DFT code, 7 runs (107 to 109 atoms): 29 to 35 s each on one H200.", "PBEsol single point, with a search for lower electronic states, in the DFT code, 5 runs (107 to 109 atoms): 19 to 23 s each on one H200.", "RPBE single point, with a search for lower electronic states, in the DFT code, 5 runs (107 to 109 atoms): 12 to 17 s each on one H200.", "r²SCAN single point, with a search for lower electronic states, in the DFT code (108 atoms): 186 s on 16 vCPUs (AMD EPYC).", "PBEsol single point, with a search for lower electronic states, in the DFT code (108 atoms): 62 s on 16 vCPUs (AMD EPYC).", "RPBE single point, with a search for lower electronic states, in the DFT code (108 atoms): 65 s on 16 vCPUs (AMD EPYC)."]}